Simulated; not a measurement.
{"series": "Thermal ALD from Ru(CO)5 and Al(CH3)3 and then H2", "what_changes": "the film or its face", "about": "These values are gathered from the members' own records, and the series may have further members that aren't given here. A pair of members is compared in the methods that have both. The methods disagree on it if two put it in opposite orders, each by more than any stated margin, and it's otherwise too close to tell if one is within that margin. Signs are counted likewise. A percentage is null where the mean size is within the margin. Agreement between methods doesn't show that they're right.", "quantities": [{"quantity": "the lowest temperature at which the precursor by itself goes on depositing its metal, or a carbide, nitride, oxide or phosphide of it, in K", "methods_and_checks": ["Our own mean-field simulations of thermal ALD on one face of the film, every 25 °C from 50 to 650 °C, with rate constants from plane-wave DFT: rev-vdW-DF2's structures and vibrations, and each functional's single points. Doses are 10 Pa of the precursor for 2 s and 100 Pa of each co-reactant for 10 s. optB88-vdW is close kin to rev-vdW-DF2, and RPBE has no dispersion, which can give a molecule a false barrier to landing. The model has only the film's own surface and buries free carbon only where a quantity says so, so it can miss the decomposition that ends a real window. It assumes that by-products never return, so that an uphill cycle can run, that a dose of Si or B limits itself, and that just one layer of a compound film can react in a cycle, and mixes freely. It also assumes that H and a co-reactant's own species don't crowd the precursor's, though in DFT's layers they do. Many windows rest on that, so a note gives rev-vdW-DF2's value with shared crowding where it differs. Each cycle has its own list of steps, whose choice can change a carbon-bearing precursor's growth hundreds of times, and decide whether there is any. A full layer can jam, since a step's products need their whole size in it, which can give a false lack of growth. Growth can be very sensitive to those sizes: making one residue 7% smaller cut one cycle's a hundredfold, and giving fragments that differ only in H their own sizes, in place of one, moved some onsets by over 200 K, in several functionals alike. Growth counts as the film's where it's near its composition, the precursor doesn't go on depositing with its residues, and no one foreign solid stays favoured, with over one atom a nm² of its foreign elements on the face, through all the doses (in unlimited growth, the precursor's) of the last cycle, or of most of the last ones where they swing. One usually is after some dose, so a real film may be impure. Growth doesn't count as self-limited where a longer dose of the precursor, or of a co-reactant with Al or Zn, was found to raise the deposit steeply, to several layers. All four functionals put every checked deposition from a halide, a carbonyl or RuO4 too far uphill, by about half of its enthalpy's mean size, so a lack of growth, or etching, may be false even where they agree. This model missed our pass mark against published processes (70% of each outcome right, and temperatures within 50 K, better than guessing their median and 75% in order). So did an earlier version, whose cases guided its changes. It ran at its own doses, on flat faces, and is fitted to no case, but wasn't built blind to any. Growth counted, self-limited or not, at any temperature that the paper tried, unless one foreign solid stayed favoured. The figures are rev-vdW-DF2's. Its new cases are too few for a pass. Of 6 processes that grew the metal, it grew it in 3, but all of those are just old cases with one more dose. In 6 that grew an oxide or a nitride, it grew no metal, but nothing else either. For 7 precursors, its temperatures of decomposition were a mean 219 K from the published ones (42% of the absolute temperature; +162 K with its sign), or 120 K (23%; +40 K) if their carbon can become graphite, against 85 K for guessing their median. Many of the published ones are only upper bounds, and one is disputed. On the old cases, which are no test of the changes, it grew the metal in 19 of the 24 that did (RPBE in 4, and rev-vdW-DF2 in 2 if every adsorbate crowds every other), and wrongly in 3 of the 11 that didn't. It was off by 78 K (16%; +58 K) in 18 lowest reported temperatures of growth, against 47 K for guessing, and by 267 K (50%; +255 K) in 8 of decomposition, or 126 K (24%; +37 K) with graphite, against 86 K. Temperatures outside 50 to 650 °C count as those ends, and without graphite 9 of the 15 precursors didn't decompose below 650 °C. Most of the processes that grew the metal burn the ligands of Ru, Rh or Ir, and none confirms the model's growth from a chloride, or of a silicide or an aluminide. The model also missed our pass mark on published processes for Co, Cu, Ni, Pt, W and four nitrides, with no silicide or aluminide among them. They were listed beforehand, but the model was then changed after runs on closely related cycles, and a few weren't calculated. In rev-vdW-DF2 it grew the metal in 13 of 15 that did (7 if every adsorbate crowds every other, and 4 in RPBE), though two of those were only a Cu precursor's own decomposition. The count stayed at 13 until more of nitrogen's steps were added, which made it 14, but that came after these results had been seen, so the gain is no test. It grew the metal in just 2 of 12 more that had been set aside as poorer tests. It grew a conducting nitride in 2 of 10 that did, and only from 450 °C. Of 28 that gave an oxide, another nitride or nothing, it wrongly grew the conductor in 11 (4 with that crowding), and nothing in 14. With O₂ or O₃ as the only co-reactant, all 12 processes of Co, Cu, Ni and W really gave oxides, but it gave the metal in 7. It was off by a mean 122 K (23% of the absolute temperature; +89 K with its sign) in 11 lowest reported temperatures of growth, most of all on the nitrides, against 79 K for guessing their median. In 11 temperatures of decomposition, many only bounds and none on Cu or Ni, it was off by 264 K (51%; +264 K), or 135 K (26%; +84 K) with graphite, against 66 K. Those figures count as 650 °C the 2 that didn't grow below that, and the 7 that didn't decompose (1 with graphite)."], "members": [{"member": "RuAl(100)", "note": "Any metal from the precursor by itself grows at this compound face's rates, though it would soon cover the face, so such growth may be false. The precursor's carbon has no sink in the model's main runs, so any that stays shuts the face, and limits the growth by assumption. A lack of deposition by the precursor alone, or a window's upper end, is therefore no sign that it's stable. In the other limit, if its carbon can also become graphite with no barrier, which may be too easy, the precursor alone first goes on depositing at 425 °C in rev-vdW-DF2. Only bare C atoms and chains become graphite, so any other fragments can jam the face, and delay that by over 100 K.", "rev-vdW-DF2": 698.0, "r²SCAN+rVV10": 773.0, "optB88-vdW": 698.0, "RPBE": 798.0}, {"member": "RuAl(110)", "note": "Perhaps lower in RPBE. Any metal from the precursor by itself grows at this compound face's rates, though it would soon cover the face, so such growth may be false. The precursor's carbon has no sink in the model's main runs, so any that stays shuts the face, and limits the growth by assumption. A lack of deposition by the precursor alone, or a window's upper end, is therefore no sign that it's stable. In the other limit, if its carbon can also become graphite with no barrier, which may be too easy, the precursor alone first goes on depositing at 125 °C in rev-vdW-DF2. Only bare C atoms and chains become graphite, so any other fragments can jam the face, and delay that by over 100 K.", "rev-vdW-DF2": 398.0, "r²SCAN+rVV10": 423.0, "optB88-vdW": 373.0, "RPBE": 323.0}], "agreement": {"margin": 25.0, "all methods but RPBE": {"on_each_member's_sign": {"agree": 2, "disagree": 0}, "on_each_pair's_order": {"agree": 1, "disagree": 0}}, "all methods": {"on_each_member's_sign": {"agree": 2, "disagree": 0}, "on_each_pair's_order": {"agree": 1, "disagree": 0}}, "r²SCAN+rVV10 against rev-vdW-DF2": {"on_each_member's_sign": {"agree": 2, "disagree": 0}, "on_each_pair's_order": {"agree": 1, "disagree": 0}, "mean_difference": 50.0, "mean_absolute_difference_as_percent_of_the_mean_size": 9.1, "mean_absolute_difference_in_changes_between_members_as_percent_of_their_mean_size": 16.7}, "optB88-vdW against rev-vdW-DF2": {"on_each_member's_sign": {"agree": 2, "disagree": 0}, "on_each_pair's_order": {"agree": 1, "disagree": 0}, "mean_difference": -12.5, "mean_absolute_difference_as_percent_of_the_mean_size": 2.3, "mean_absolute_difference_in_changes_between_members_as_percent_of_their_mean_size": 8.3}, "RPBE against rev-vdW-DF2": {"on_each_member's_sign": {"agree": 2, "disagree": 0}, "on_each_pair's_order": {"agree": 1, "disagree": 0}, "mean_difference": 12.5, "mean_absolute_difference_as_percent_of_the_mean_size": 16.0, "mean_absolute_difference_in_changes_between_members_as_percent_of_their_mean_size": 58.3}}}, {"quantity": "the lowest temperature at which the precursor by itself goes on depositing if its carbon can also become graphite with no barrier, in K", "methods_and_checks": ["Our own mean-field simulations of thermal ALD on one face of the film, every 25 °C from 50 to 650 °C, with rate constants from plane-wave DFT: rev-vdW-DF2's structures and vibrations, and each functional's single points. Doses are 10 Pa of the precursor for 2 s and 100 Pa of each co-reactant for 10 s. optB88-vdW is close kin to rev-vdW-DF2, and RPBE has no dispersion, which can give a molecule a false barrier to landing. The model has only the film's own surface and buries free carbon only where a quantity says so, so it can miss the decomposition that ends a real window. It assumes that by-products never return, so that an uphill cycle can run, that a dose of Si or B limits itself, and that just one layer of a compound film can react in a cycle, and mixes freely. It also assumes that H and a co-reactant's own species don't crowd the precursor's, though in DFT's layers they do. Many windows rest on that, so a note gives rev-vdW-DF2's value with shared crowding where it differs. Each cycle has its own list of steps, whose choice can change a carbon-bearing precursor's growth hundreds of times, and decide whether there is any. A full layer can jam, since a step's products need their whole size in it, which can give a false lack of growth. Growth can be very sensitive to those sizes: making one residue 7% smaller cut one cycle's a hundredfold, and giving fragments that differ only in H their own sizes, in place of one, moved some onsets by over 200 K, in several functionals alike. Growth counts as the film's where it's near its composition, the precursor doesn't go on depositing with its residues, and no one foreign solid stays favoured, with over one atom a nm² of its foreign elements on the face, through all the doses (in unlimited growth, the precursor's) of the last cycle, or of most of the last ones where they swing. One usually is after some dose, so a real film may be impure. Growth doesn't count as self-limited where a longer dose of the precursor, or of a co-reactant with Al or Zn, was found to raise the deposit steeply, to several layers. All four functionals put every checked deposition from a halide, a carbonyl or RuO4 too far uphill, by about half of its enthalpy's mean size, so a lack of growth, or etching, may be false even where they agree. This model missed our pass mark against published processes (70% of each outcome right, and temperatures within 50 K, better than guessing their median and 75% in order). So did an earlier version, whose cases guided its changes. It ran at its own doses, on flat faces, and is fitted to no case, but wasn't built blind to any. Growth counted, self-limited or not, at any temperature that the paper tried, unless one foreign solid stayed favoured. The figures are rev-vdW-DF2's. Its new cases are too few for a pass. Of 6 processes that grew the metal, it grew it in 3, but all of those are just old cases with one more dose. In 6 that grew an oxide or a nitride, it grew no metal, but nothing else either. For 7 precursors, its temperatures of decomposition were a mean 219 K from the published ones (42% of the absolute temperature; +162 K with its sign), or 120 K (23%; +40 K) if their carbon can become graphite, against 85 K for guessing their median. Many of the published ones are only upper bounds, and one is disputed. On the old cases, which are no test of the changes, it grew the metal in 19 of the 24 that did (RPBE in 4, and rev-vdW-DF2 in 2 if every adsorbate crowds every other), and wrongly in 3 of the 11 that didn't. It was off by 78 K (16%; +58 K) in 18 lowest reported temperatures of growth, against 47 K for guessing, and by 267 K (50%; +255 K) in 8 of decomposition, or 126 K (24%; +37 K) with graphite, against 86 K. Temperatures outside 50 to 650 °C count as those ends, and without graphite 9 of the 15 precursors didn't decompose below 650 °C. Most of the processes that grew the metal burn the ligands of Ru, Rh or Ir, and none confirms the model's growth from a chloride, or of a silicide or an aluminide. The model also missed our pass mark on published processes for Co, Cu, Ni, Pt, W and four nitrides, with no silicide or aluminide among them. They were listed beforehand, but the model was then changed after runs on closely related cycles, and a few weren't calculated. In rev-vdW-DF2 it grew the metal in 13 of 15 that did (7 if every adsorbate crowds every other, and 4 in RPBE), though two of those were only a Cu precursor's own decomposition. The count stayed at 13 until more of nitrogen's steps were added, which made it 14, but that came after these results had been seen, so the gain is no test. It grew the metal in just 2 of 12 more that had been set aside as poorer tests. It grew a conducting nitride in 2 of 10 that did, and only from 450 °C. Of 28 that gave an oxide, another nitride or nothing, it wrongly grew the conductor in 11 (4 with that crowding), and nothing in 14. With O₂ or O₃ as the only co-reactant, all 12 processes of Co, Cu, Ni and W really gave oxides, but it gave the metal in 7. It was off by a mean 122 K (23% of the absolute temperature; +89 K with its sign) in 11 lowest reported temperatures of growth, most of all on the nitrides, against 79 K for guessing their median. In 11 temperatures of decomposition, many only bounds and none on Cu or Ni, it was off by 264 K (51%; +264 K), or 135 K (26%; +84 K) with graphite, against 66 K. Those figures count as 650 °C the 2 that didn't grow below that, and the 7 that didn't decompose (1 with graphite)."], "members": [{"member": "RuAl(100)", "note": "Any metal from the precursor by itself grows at this compound face's rates, though it would soon cover the face, so such growth may be false. The precursor's carbon has no sink in the model's main runs, so any that stays shuts the face, and limits the growth by assumption. A lack of deposition by the precursor alone, or a window's upper end, is therefore no sign that it's stable. In the other limit, if its carbon can also become graphite with no barrier, which may be too easy, the precursor alone first goes on depositing at 425 °C in rev-vdW-DF2. Only bare C atoms and chains become graphite, so any other fragments can jam the face, and delay that by over 100 K.", "rev-vdW-DF2": 698.0, "r²SCAN+rVV10": 773.0, "optB88-vdW": 698.0, "RPBE": 798.0}, {"member": "RuAl(110)", "note": "Perhaps lower in RPBE. Any metal from the precursor by itself grows at this compound face's rates, though it would soon cover the face, so such growth may be false. The precursor's carbon has no sink in the model's main runs, so any that stays shuts the face, and limits the growth by assumption. A lack of deposition by the precursor alone, or a window's upper end, is therefore no sign that it's stable. In the other limit, if its carbon can also become graphite with no barrier, which may be too easy, the precursor alone first goes on depositing at 125 °C in rev-vdW-DF2. Only bare C atoms and chains become graphite, so any other fragments can jam the face, and delay that by over 100 K.", "rev-vdW-DF2": 398.0, "r²SCAN+rVV10": 423.0, "optB88-vdW": 373.0, "RPBE": 323.0}], "agreement": {"margin": 25.0, "all methods but RPBE": {"on_each_member's_sign": {"agree": 2, "disagree": 0}, "on_each_pair's_order": {"agree": 1, "disagree": 0}}, "all methods": {"on_each_member's_sign": {"agree": 2, "disagree": 0}, "on_each_pair's_order": {"agree": 1, "disagree": 0}}, "r²SCAN+rVV10 against rev-vdW-DF2": {"on_each_member's_sign": {"agree": 2, "disagree": 0}, "on_each_pair's_order": {"agree": 1, "disagree": 0}, "mean_difference": 50.0, "mean_absolute_difference_as_percent_of_the_mean_size": 9.1, "mean_absolute_difference_in_changes_between_members_as_percent_of_their_mean_size": 16.7}, "optB88-vdW against rev-vdW-DF2": {"on_each_member's_sign": {"agree": 2, "disagree": 0}, "on_each_pair's_order": {"agree": 1, "disagree": 0}, "mean_difference": -12.5, "mean_absolute_difference_as_percent_of_the_mean_size": 2.3, "mean_absolute_difference_in_changes_between_members_as_percent_of_their_mean_size": 8.3}, "RPBE against rev-vdW-DF2": {"on_each_member's_sign": {"agree": 2, "disagree": 0}, "on_each_pair's_order": {"agree": 1, "disagree": 0}, "mean_difference": 12.5, "mean_absolute_difference_as_percent_of_the_mean_size": 16.0, "mean_absolute_difference_in_changes_between_members_as_percent_of_their_mean_size": 58.3}}}, {"quantity": "the width of the film's window of self-limited growth up to 400 °C, in K (25 for each temperature in it)", "methods_and_checks": ["Our own mean-field simulations of thermal ALD on one face of the film, every 25 °C from 50 to 650 °C, with rate constants from plane-wave DFT: rev-vdW-DF2's structures and vibrations, and each functional's single points. Doses are 10 Pa of the precursor for 2 s and 100 Pa of each co-reactant for 10 s. optB88-vdW is close kin to rev-vdW-DF2, and RPBE has no dispersion, which can give a molecule a false barrier to landing. The model has only the film's own surface and buries free carbon only where a quantity says so, so it can miss the decomposition that ends a real window. It assumes that by-products never return, so that an uphill cycle can run, that a dose of Si or B limits itself, and that just one layer of a compound film can react in a cycle, and mixes freely. It also assumes that H and a co-reactant's own species don't crowd the precursor's, though in DFT's layers they do. Many windows rest on that, so a note gives rev-vdW-DF2's value with shared crowding where it differs. Each cycle has its own list of steps, whose choice can change a carbon-bearing precursor's growth hundreds of times, and decide whether there is any. A full layer can jam, since a step's products need their whole size in it, which can give a false lack of growth. Growth can be very sensitive to those sizes: making one residue 7% smaller cut one cycle's a hundredfold, and giving fragments that differ only in H their own sizes, in place of one, moved some onsets by over 200 K, in several functionals alike. Growth counts as the film's where it's near its composition, the precursor doesn't go on depositing with its residues, and no one foreign solid stays favoured, with over one atom a nm² of its foreign elements on the face, through all the doses (in unlimited growth, the precursor's) of the last cycle, or of most of the last ones where they swing. One usually is after some dose, so a real film may be impure. Growth doesn't count as self-limited where a longer dose of the precursor, or of a co-reactant with Al or Zn, was found to raise the deposit steeply, to several layers. All four functionals put every checked deposition from a halide, a carbonyl or RuO4 too far uphill, by about half of its enthalpy's mean size, so a lack of growth, or etching, may be false even where they agree. This model missed our pass mark against published processes (70% of each outcome right, and temperatures within 50 K, better than guessing their median and 75% in order). So did an earlier version, whose cases guided its changes. It ran at its own doses, on flat faces, and is fitted to no case, but wasn't built blind to any. Growth counted, self-limited or not, at any temperature that the paper tried, unless one foreign solid stayed favoured. The figures are rev-vdW-DF2's. Its new cases are too few for a pass. Of 6 processes that grew the metal, it grew it in 3, but all of those are just old cases with one more dose. In 6 that grew an oxide or a nitride, it grew no metal, but nothing else either. For 7 precursors, its temperatures of decomposition were a mean 219 K from the published ones (42% of the absolute temperature; +162 K with its sign), or 120 K (23%; +40 K) if their carbon can become graphite, against 85 K for guessing their median. Many of the published ones are only upper bounds, and one is disputed. On the old cases, which are no test of the changes, it grew the metal in 19 of the 24 that did (RPBE in 4, and rev-vdW-DF2 in 2 if every adsorbate crowds every other), and wrongly in 3 of the 11 that didn't. It was off by 78 K (16%; +58 K) in 18 lowest reported temperatures of growth, against 47 K for guessing, and by 267 K (50%; +255 K) in 8 of decomposition, or 126 K (24%; +37 K) with graphite, against 86 K. Temperatures outside 50 to 650 °C count as those ends, and without graphite 9 of the 15 precursors didn't decompose below 650 °C. Most of the processes that grew the metal burn the ligands of Ru, Rh or Ir, and none confirms the model's growth from a chloride, or of a silicide or an aluminide. The model also missed our pass mark on published processes for Co, Cu, Ni, Pt, W and four nitrides, with no silicide or aluminide among them. They were listed beforehand, but the model was then changed after runs on closely related cycles, and a few weren't calculated. In rev-vdW-DF2 it grew the metal in 13 of 15 that did (7 if every adsorbate crowds every other, and 4 in RPBE), though two of those were only a Cu precursor's own decomposition. The count stayed at 13 until more of nitrogen's steps were added, which made it 14, but that came after these results had been seen, so the gain is no test. It grew the metal in just 2 of 12 more that had been set aside as poorer tests. It grew a conducting nitride in 2 of 10 that did, and only from 450 °C. Of 28 that gave an oxide, another nitride or nothing, it wrongly grew the conductor in 11 (4 with that crowding), and nothing in 14. With O₂ or O₃ as the only co-reactant, all 12 processes of Co, Cu, Ni and W really gave oxides, but it gave the metal in 7. It was off by a mean 122 K (23% of the absolute temperature; +89 K with its sign) in 11 lowest reported temperatures of growth, most of all on the nitrides, against 79 K for guessing their median. In 11 temperatures of decomposition, many only bounds and none on Cu or Ni, it was off by 264 K (51%; +264 K), or 135 K (26%; +84 K) with graphite, against 66 K. Those figures count as 650 °C the 2 that didn't grow below that, and the 7 that didn't decompose (1 with graphite)."], "members": [{"member": "RuAl(100)", "note": "Any metal from the precursor by itself grows at this compound face's rates, though it would soon cover the face, so such growth may be false. The precursor's carbon has no sink in the model's main runs, so any that stays shuts the face, and limits the growth by assumption. A lack of deposition by the precursor alone, or a window's upper end, is therefore no sign that it's stable. In the other limit, if its carbon can also become graphite with no barrier, which may be too easy, the precursor alone first goes on depositing at 425 °C in rev-vdW-DF2. Only bare C atoms and chains become graphite, so any other fragments can jam the face, and delay that by over 100 K.", "rev-vdW-DF2": 0.0, "r²SCAN+rVV10": 0.0, "optB88-vdW": 0.0, "RPBE": 0.0}, {"member": "RuAl(110)", "note": "Any metal from the precursor by itself grows at this compound face's rates, though it would soon cover the face, so such growth may be false. The precursor's carbon has no sink in the model's main runs, so any that stays shuts the face, and limits the growth by assumption. A lack of deposition by the precursor alone, or a window's upper end, is therefore no sign that it's stable. In the other limit, if its carbon can also become graphite with no barrier, which may be too easy, the precursor alone first goes on depositing at 125 °C in rev-vdW-DF2. Only bare C atoms and chains become graphite, so any other fragments can jam the face, and delay that by over 100 K.", "rev-vdW-DF2": 0.0, "r²SCAN+rVV10": 0.0, "optB88-vdW": 0.0, "RPBE": 0.0}], "agreement": {"margin": 25.0, "all methods but RPBE": {"on_each_member's_sign": {"agree": 0, "disagree": 0, "too_close_to_tell": 2}, "on_each_pair's_order": {"agree": 0, "disagree": 0, "too_close_to_tell": 1}}, "all methods": {"on_each_member's_sign": {"agree": 0, "disagree": 0, "too_close_to_tell": 2}, "on_each_pair's_order": {"agree": 0, "disagree": 0, "too_close_to_tell": 1}}, "r²SCAN+rVV10 against rev-vdW-DF2": {"on_each_member's_sign": {"agree": 0, "disagree": 0, "too_close_to_tell": 2}, "on_each_pair's_order": {"agree": 0, "disagree": 0, "too_close_to_tell": 1}, "mean_difference": 0.0, "mean_absolute_difference_as_percent_of_the_mean_size": null, "mean_absolute_difference_in_changes_between_members_as_percent_of_their_mean_size": null}, "optB88-vdW against rev-vdW-DF2": {"on_each_member's_sign": {"agree": 0, "disagree": 0, "too_close_to_tell": 2}, "on_each_pair's_order": {"agree": 0, "disagree": 0, "too_close_to_tell": 1}, "mean_difference": 0.0, "mean_absolute_difference_as_percent_of_the_mean_size": null, "mean_absolute_difference_in_changes_between_members_as_percent_of_their_mean_size": null}, "RPBE against rev-vdW-DF2": {"on_each_member's_sign": {"agree": 0, "disagree": 0, "too_close_to_tell": 2}, "on_each_pair's_order": {"agree": 0, "disagree": 0, "too_close_to_tell": 1}, "mean_difference": 0.0, "mean_absolute_difference_as_percent_of_the_mean_size": null, "mean_absolute_difference_in_changes_between_members_as_percent_of_their_mean_size": null}}}]}